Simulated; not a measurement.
{"property": "local vibrational modes of a defect", "host": "β-Si₃N₄", "formula": "Si3N4", "defect": "C on a site of Si paired with Hf on a site of Si", "symbol": "C_Si–Hf_Si", "charge": "-2", "space_group_of_the_host": "P6_3/m", "series": ["Local modes of C on a site of Si paired with another defect, in β-Si₃N₄", "Local modes of C_Si–Hf_Si in β-Si₃N₄, by charge", "Local modes of C_Si–Hf_Si(-2) across hosts"], "method": "Every value is calculated by DFT, and not measured, in the plane-wave PAW program VASP 6.6.1, and is in the meta-GGA r²SCAN unless it's under another method's name. The cell has 84 sites, on the lattice of r²SCAN in our DFT code, with one mean-value k-point, a cutoff of 500 eV and the PAW files C_GW_new, Hf_sv_GW, N_GW_new and Si. Its charge has a uniform background, and its forces no correction for that. Each run began with a rough one in PBEsol, from neutral atoms, whose mismatch in charge can set off a BRMIX warning there. The form and spin that it starts from were the lowest at this charge in HSE06, in a search of many sites, shapes and spins in our DFT code, on an earlier build, in which this charge is stable for some Fermi levels. That leaves out states whose carrier spreads into the host's bands. Such a search misses a lower form in about 4% of cases. r²SCAN relaxed that start, and moved the light atom (C#1) by ±0.02 Å along three axes. The other force constants began as the perfect supercell's in r²SCAN, with guessed springs for new bonds. Those that a local mode needs were then calculated, by further moves along it, until at least 95% of it lay along calculated moves. That analysis is by our own code. To compare methods, the screened hybrid HSE06 and the GGAs PBEsol and RPBE were each set to relax the defect in that cell, and to move it there along the highest of those modes, up to three (only the highest of a degenerate set), allowing for a small change in their shape. All keep that one lattice. Each method's own would change its values. There is no dispersion term, spin–orbit coupling, temperature or zero-point expansion of the lattice.", "lab_check": "For modes of heavier atoms, r²SCAN passed a check against 45 measured lines in semiconductors, with none in an oxide. It found no mode for one. Its harmonic values of the rest were 2.0% off on average and 9% at worst, and its changes between defects in one host were 8% off, with the right sign in 269 of the 270 that were over 3%. HSE06 was about 2% off, and PBEsol and RPBE 3 to 4% too low. Over both H and heavier atoms, 45 isotope shifts were 4.6% off. Most of the measured lines were read in abstracts, reviews and tables, and no mode in a gap of the host's bands was among them.", "known_error": "In 95 defects in oxides, nitrides and other crystals with wide gaps, a cell of about twice this size changed local modes by 0.5% on average and 2.6% at most, but for one that relaxed otherwise. A 2×2×2 k-mesh changed those of about 120 defects by 0.2% on average and 3% at most. Harder PAW files at 950 eV changed 115 defects' modes by 0.5% on average and 7% at most. Moving every atom changed three defects' by at most 0.2%. A mode near a band's edge can count as local in one cell and not in another, and one can be missed if it's weakly localised, above all in a gap, or if it lies mostly on a displaced neighbour. Under 1,000 cm⁻¹ HSE06's values, which come from its forces, are now and then rough. ", "definitions": "A local mode here lies outside the perfect crystal's phonon bands (over 1% above their top, or in a gap and 2.5% clear of them), and has at least 30% of its kinetic energy on the light atoms and their neighbours. The defect's other atoms may have modes of their own, which are given apart, and only where they were calculated and lie over 2% above the bands. The point group is that of the atoms within about 3 Å of the defect, to 0.05 Å. Modes that it makes degenerate are given as one, at their mean, since the cell's shape and its k-points can split them, and can lower the point group too. Wavenumbers are harmonic unless they're called anharmonic, and are for each element's commonest isotope. Whether a mode shows in infrared absorption or Raman scattering isn't calculated. A light atom's force constants and own wavenumbers are with every other atom held, along its three principal axes, and aren't lines of a spectrum. Its quartiles are those of the wavenumbers among which its kinetic energy along that axis is shared once all atoms move. Inside the host's bands these are rough, since they rest mostly on the perfect crystal's force constants, and are no sharp lines. A small v is a vacancy.", "structure_in_r²SCAN": {"shape": "One C lies between the sites, with 2 N at 1.31 to 1.38 Å and 1 Si at 2.03 Å. One Hf lies 0.72 Å from a 4-fold site of Si, with 5 N at 2.00 to 2.30 Å. A 4-fold site of Si is empty, 1.75 Å from the C and 2.30 Å from the Hf. Those two atoms are 3.19 Å apart.", "point_group": "C1", "atoms_Å": {"C#1": "0.000 0.000 0.000", "N#2": "0.350 -1.115 -0.590", "N#3": "-1.174 0.171 0.696", "Si#4": "1.416 1.378 0.469", "N#5": "2.184 0.680 -0.986", "Hf#6": "-0.501 -3.017 -0.891"}, "largest_force_left_eV/Å": 0.004}, "electrons_in_r²SCAN": {"net_spin_μB": 0, "least_gap_within_one_spin_at_the_k_point_eV": 2.82, "energies_of_other_net_spins_above_it_unrelaxed_eV": {"2 μB": 2.4}}, "top_of_the_host's_phonon_bands_in_r²SCAN": "1121 cm⁻¹, from the force constants of a perfect cell of 168 sites. Those lack the long-range field of the longest longitudinal optical waves, which may lie higher, or in a gap. Without that field a gap among the optical bands can also close, and a mode in it then isn't listed.", "local_modes": [{"r²SCAN_wavenumber_cm⁻¹": 1474, "degeneracy": 1, "lies": "31% above the host's phonon bands", "motion": "It mainly stretches N#2–C#1.", "shares_of_its_kinetic_energy": {"C#1": 0.6, "N#2": 0.36}, "moves_for_a_longest_of_1": {"C#1": "-0.34 0.80 0.50", "N#2": "0.14 -0.63 -0.32", "N#3": "0.10 -0.05 -0.06"}, "changes_of_bonds_with_those_moves": {"C#1–N#2": 1.71, "C#1–N#3": -0.77, "C#1–Si#4": -0.44}, "direction_of_C#1's_move": "60° from the c axis", "isotopes_in_r²SCAN": [{"change": "¹³C in place of ¹²C at C#1", "wavenumber_cm⁻¹": 1440, "shift_cm⁻¹": -34.3}, {"change": "¹⁵N in place of ¹⁴N at N#2", "wavenumber_cm⁻¹": 1456, "shift_cm⁻¹": -17.6}], "by_method_cm⁻¹": {"r²SCAN": 1474, "HSE06": 1521, "PBEsol": 1475, "RPBE": 1466}, "methods'_range_as_%_of_their_mean": 3.7}, {"r²SCAN_wavenumber_cm⁻¹": 1249, "degeneracy": 1, "lies": "11% above the host's phonon bands", "motion": "It mainly stretches N#3–C#1.", "shares_of_its_kinetic_energy": {"C#1": 0.5, "N#3": 0.37, "N#2": 0.09}, "moves_for_a_longest_of_1": {"C#1": "0.86 0.37 -0.36", "N#2": "-0.03 -0.37 -0.09", "N#3": "-0.63 -0.11 0.48"}, "changes_of_bonds_with_those_moves": {"C#1–N#2": 0.27, "C#1–N#3": 1.63, "C#1–Si#4": -0.81}, "direction_of_C#1's_move": "69° from the c axis", "isotopes_in_r²SCAN": [{"change": "¹³C in place of ¹²C at C#1", "wavenumber_cm⁻¹": 1225, "shift_cm⁻¹": -24.0}, {"change": "¹⁵N in place of ¹⁴N at N#3", "wavenumber_cm⁻¹": 1233, "shift_cm⁻¹": -15.3}], "by_method_cm⁻¹": {"r²SCAN": 1249, "HSE06": 1285, "PBEsol": 1238, "RPBE": 1224}, "methods'_range_as_%_of_their_mean": 4.9}], "light_atoms_in_r²SCAN": [{"atom": "C#1", "neighbours_Å": {"N#2": 1.309, "N#3": 1.375, "Si#4": 2.031}, "principal_axes": [{"axis": "-0.50 0.69 0.53", "force_constant_eV/Å²": 65.4, "own_wavenumber_cm⁻¹": 1218, "quartiles_cm⁻¹": [630, 1470, 1470]}, {"axis": "-0.71 -0.67 0.21", "force_constant_eV/Å²": 42.7, "own_wavenumber_cm⁻¹": 983, "quartiles_cm⁻¹": [650, 920, 1250]}, {"axis": "-0.50 0.28 -0.82", "force_constant_eV/Å²": 11.5, "own_wavenumber_cm⁻¹": 510, "quartiles_cm⁻¹": [400, 500, 570]}]}], "bonds_by_method_Å": {"C#1–N#2": {"r²SCAN": 1.309, "HSE06": 1.304, "PBEsol": 1.312, "RPBE": 1.314}}, "host_crystal": {"primitive_cell_Å": ["0.0000 0.0000 -2.9061", "3.8027 -6.5865 0.0000", "-7.6055 0.0000 0.0000"], "supercell_matrices": {"84 sites": [[2, 1, 0], [2, -1, -1], [-2, 0, -1]]}}, "run_times": ["r²SCAN relaxation, force constants and local modes, in VASP, in the small cell (84 atoms): 1,082 s on 16 vCPUs (Intel Xeon).", "HSE06 relaxation and displacements, in VASP, in the small cell (84 atoms): 2,086 s on 16 vCPUs (AMD EPYC).", "PBEsol relaxation and displacements, in VASP, in the small cell (84 atoms): 418 s on 16 vCPUs (AMD EPYC).", "RPBE relaxation and displacements, in VASP, in the small cell (84 atoms): 410 s on 16 vCPUs (AMD EPYC).", "r²SCAN single point at another spin, in VASP, in the small cell (84 atoms): 98 s on 16 vCPUs (AMD EPYC)."]}